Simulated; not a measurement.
{"title": "K dissolved in NbO-type WN", "series": ["Guests in NbO-type WN, between the sites", "Guests in NbO-type WN, on the W site", "K in conducting nitrides, between the sites", "K in conducting nitrides, on a metal's site"], "method": "Plane-wave PAW DFT in our DFT code, in a neutral periodic cell of the ideal crystal, of fixed size, at 0 K, with no zero-point energy or spin–orbit coupling. The learned potential PET-OMat-S 1.0 proposed starting structures, and gives none of the values. r²SCAN relaxed them with quicker settings: a 2×2×2 k-mesh, a smearing of 0.2 eV, coarser grids, larger cores for a host's late metals, and plane waves that fade out around 390 eV. r²SCAN's energies are single points at those structures, on a 6×6×6 mesh (interpolated from a coarser one) with that cutoff at 510 eV and a search for lower electronic and magnetic states, and are extrapolated from a smearing of 0.1 eV to none. PBEsol, RPBE and optB86b-vdW gave single points on the coarse mesh, with spin only where r²SCAN has moments and with those structures stretched to each one's own lattice, and take r²SCAN's correction for the mesh.", "definitions": "A solution energy is that of putting one guest atom in the crystal, and is positive where that costs energy. The guest comes from body-centred cubic K. A removed host atom goes to a reservoir at either of two limits. Each is where the host meets that pure element (body-centred cubic W; N₂ gas) or, if that comes first, where the other element's vacancies cost nothing. Each method has its own limits, which are named as in r²SCAN. These are outer bounds, which ignore antisites, the host's other compounds and any that the guest would form. A relaxation volume is by how much the defect would swell a free crystal, from the cell's pressure. The strain energy is roughly what that swelling would take off the solution energy, and hasn't been taken off. A route's highest saddle includes the making of any vacancy, and so is its activation energy in equilibrium, along its easiest direction. Routes and sites that aren't listed aren't compared, and may be lower.", "known_errors": "These solution energies haven't been checked against measurements. Interstitials' barriers in compounds haven't been checked against measurements. In tests, a final mesh 1.6 times as dense moved 9 solution energies by 0.03 eV on average (0.9% of their size, and 0.06 eV at most). Cells of twice the size moved 15 solution energies by 0.05 eV on average (1.4% of their size, and 0.19 eV at most). VASP in our DFT code's place moved 9 solution energies by 0.01 eV on average (0.3% of their size, and 0.03 eV at most).", "host": {"name": "NbO-type WN", "structure": "NbO type, which is rock salt with ordered vacancies on a quarter of both sites", "space_group": "Pm-3m (221)", "r²SCAN lattice constants, Å": [4.101, 4.101, 4.101], "r²SCAN bulk modulus, GPa": 371, "supercell": "96 sites, at least 11.6 Å from their images", "formation energy, eV per atom": {"r²SCAN": -0.48, "PBEsol": -0.55, "RPBE": -0.24, "optB86b-vdW": -0.54}, "r²SCAN mean Bader charges, e": {"W": 1.51, "N": -1.51}, "r²SCAN chemical potentials, in eV from the pure elements'": {"W-rich": {"W": 0.0, "N": -0.96}, "N-rich": {"W": -0.96, "N": 0.0}}}, "sites": {"on the W site": {"solution energy, eV": {"against pure W": {"r²SCAN": 7.59, "PBEsol": 7.69, "RPBE": 7.53, "optB86b-vdW": 7.3}, "W-rich": {"r²SCAN": 7.59, "PBEsol": 7.69, "RPBE": 7.53, "optB86b-vdW": 7.3}, "N-rich": {"r²SCAN": 6.63, "PBEsol": 6.6, "RPBE": 7.06, "optB86b-vdW": 6.21}}, "agreement": "r²SCAN, PBEsol, RPBE and optB86b-vdW put its value against pure W from 7.30 to 7.69 eV, a spread of 5% of r²SCAN's value.", "in r²SCAN": {"guest's nearest atoms' distances, Å": {"N": [2.27, 2.27, 2.27, 2.27]}, "guest's Bader charge, e": 0.6, "guest's Bader volume, Å³": 11.6, "guest's moment, μB": 0.0, "relaxation volume, Å³": 9.9, "those distances in the perfect crystal, Å": {"N": [2.05, 2.05, 2.05, 2.05]}, "guest's distance from the site, Å": 0.0, "largest move of a host atom, Å": 0.22, "strain energy of the fixed cell, eV": 0.1, "atoms around the guest (x y z from it, Å)": "N -2.27 0.00 0.00; N 2.27 0.00 0.00; N 0.00 0.00 -2.27; N 0.00 0.00 2.27; W 2.16 2.01 0.00; W -2.16 2.01 0.00; W 2.16 -2.01 0.00; W -2.16 -2.01 0.00; W 0.00 2.02 -2.16; W 0.00 -2.02 -2.16; W 0.00 2.02 2.16; W 0.00 -2.02 2.16"}}, "added, as an interstitial": {"solution energy, eV": {"r²SCAN": 6.45, "PBEsol": 5.71, "RPBE": 6.58, "optB86b-vdW": 5.6}, "agreement": "r²SCAN, PBEsol, RPBE and optB86b-vdW put it from 5.60 to 6.58 eV, a spread of 15% of r²SCAN's value.", "in r²SCAN": {"form": "The guest lies off the sites, 2.05 Å from the nearest.", "guest's nearest atoms' distances, Å": {"N": [2.24, 2.24, 2.24, 2.24, 2.24, 2.24]}, "guest's Bader charge, e": 0.52, "guest's Bader volume, Å³": 9.9, "guest's moment, μB": 0.0, "relaxation volume, Å³": 11.0, "atoms around the guest (x y z from it, Å)": "N 0.00 0.00 2.24; N 0.00 0.00 -2.24; N 0.00 -2.24 0.00; N -2.24 0.00 0.00; N 2.24 0.00 0.00; N 0.00 2.24 0.00; W 0.00 2.10 2.10; W 2.10 0.00 -2.10; W -2.10 0.00 2.10; W 0.00 -2.10 -2.10; W -2.10 0.00 -2.10; W 2.10 0.00 2.10; W 0.00 -2.10 2.10; W 0.00 2.10 -2.10; W -2.10 2.10 0.00; W 2.10 -2.10 0.00; W -2.10 -2.10 0.00; W 2.10 2.10 0.00", "strain energy of the fixed cell, eV": 0.13}}}, "compared": {"W-rich": {"lowest of these sites": {"r²SCAN": "interstitial", "PBEsol": "interstitial", "RPBE": "interstitial", "optB86b-vdW": "interstitial"}, "each route's highest saddle over the guest on its lowest site, eV": {"as an interstitial": {"r²SCAN": 3.44, "PBEsol": 3.99, "RPBE": 3.7, "optB86b-vdW": 3.93}}}, "N-rich": {"lowest of these sites": {"r²SCAN": "interstitial", "PBEsol": "interstitial", "RPBE": "interstitial", "optB86b-vdW": "interstitial"}, "each route's highest saddle over the guest on its lowest site, eV": {"as an interstitial": {"r²SCAN": 3.44, "PBEsol": 3.99, "RPBE": 3.7, "optB86b-vdW": 3.93}}}}, "run_times": ["r²SCAN relaxation of the perfect supercell, in our DFT code (96 atoms): 46 s on 16 vCPUs (AMD EPYC).", "r²SCAN single points at the full cutoff, on the fine mesh with a search for lower electronic states, and on the coarse mesh, in our DFT code (96 atoms): 579 s on 16 vCPUs (AMD EPYC).", "single points in PBEsol, RPBE, optB86b-vdW, in our DFT code (96 atoms): 85 s on 8 vCPUs (AMD EPYC).", "relaxations of a reference crystal or molecule in each functional, in our DFT code, 8 runs (1 to 6 atoms): 7 to 14 s each on 8 vCPUs (AMD EPYC).", "a search for single sites' forms with the learned potential PET-OMat-S 1.0, which only proposes structures (96 atoms): 65 s on 4 vCPUs (AMD EPYC).", "r²SCAN relaxations of one site, in our DFT code (96 atoms): 62 s on 8 vCPUs (AMD EPYC 9755).", "r²SCAN single points at the full cutoff, on the fine mesh with a search for lower electronic states, and on the coarse mesh, in our DFT code, 4 runs (96 to 97 atoms): 36 to 40 s each on one H100.", "single points in PBEsol, RPBE, optB86b-vdW, in our DFT code, 2 runs (96 to 97 atoms): 15 to 16 s each on one H100.", "a search for forms and paths with the learned potential PET-OMat-S 1.0, which only proposes structures, 2 runs (97 atoms): 625 to 1,068 s each on 8 vCPUs (Intel Xeon).", "a stretch of the search for the lowest path, which is many r²SCAN relaxations and elastic bands, in our DFT code, 2 runs (97 atoms): 111 to 192 s each on one H100.", "a search for forms and paths with the learned potential PET-MAD-S 1.6, which only proposes structures (97 atoms): 1,886 s on 8 vCPUs (Intel Xeon)."]}